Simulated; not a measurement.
{"material": "I4/mcm Zr₂Si(101) on P6₃mc GaN(10-10)", "family": "metals on semiconductors and insulators", "design": {"substrate": "GaN", "film": "Zr2Si", "fit": 1}, "method": "One abrupt interface between two stoichiometric slabs in vacuum, at 0 K, with the film strained to the substrate. Indices are on the axes of each space group's standard setting. Each crystal was relaxed beforehand in r²SCAN+rVV10 in VASP. The learned potential PET-MAD ranked its faces and endings, and with D3 chose the arrangement, and but for magnetic metals and some other magnets set the film's thinning and inner displacements and each slab's far face, which DFT holds as they are. r²SCAN+rVV10 in our DFT code (PAW, 480 eV, dipole correction) relaxed up to 6 Å on each side of the interface, and the same atoms of each slab alone, for up to three pairs of endings. The values are those of the pair with the highest work of separation less the cost of its two cuts, which is the potential's less what the bare slabs gain in DFT. Band edges are those of the unstrained bulk crystals in HSE06, plus any spin–orbit shift from r²SCAN in VASP, lined up by the atoms' potentials in each slab's middle, and followed to the interface along any field there.", "check_against_measurements": {"summary": "The barriers were compared with published measurements on 249 pairs, whatever face was measured and with a pair's two barriers related by its measured gap, and were 0.45 eV off for electrons and 0.53 for holes (root mean square), with the largest misses on wide gaps. Their differences between two substrates under one metal beat predicting none, though for electrons only narrowly without the gaps of over 5 eV, but those between two metals on one substrate didn't: they were 0.44 eV off against 0.38, though 70% of those measured at 0.2 eV or more had the right sign. The works were compared with those of 62 pairs, mostly from liquid drops on ceramics or glass and then raised by 28% (the median by which the solid metals' calculated surface energies exceed their liquids' measured surface tensions), and were 0.76 J/m² too high on average, most of all on nitrides, SiC and diamond, and their differences were worse than predicting none (1.04 against 0.54 J/m²). The dipole is unchecked. Where two metals' barriers were calculated to differ by 0.65 eV or more, the measured difference was typically a third of that, so a ranking of metals is the calculation's, and may not hold in real contacts. The 25 electron barriers that were calculated at 0.6 eV or less, with 1.5 eV or more for holes, were 0.5 eV too low on average. About a fifth of the library was added after this comparison: most of its magnets, ordered alloys and semimetals, every crystal of over 24 atoms, and those with Pr, Nd or a noble gas. Eleven electron barriers with those metals, seven of them Cr's, were then 0.77 eV off, or 0.43 without Cr on BN, which was 2.2 eV too low. Three more were stopped unfinished.", "properties": {"electron barrier": {"bar": "missed, with an error in a change of substrate of 0.63 eV, against a bar of 0.40 and 1.31 for predicting no change", "least_change_taken_as_resolved": "0.65 eV"}, "hole barrier": {"bar": "missed, with an error in a change of substrate of 0.80 eV, against a bar of 0.40 and 1.71 for predicting no change", "least_change_taken_as_resolved": "0.8 eV"}}, "failed": {"a barrier's change between two metals on one substrate": "an error of 0.44 eV, against a bar of 0.40 and 0.38 for predicting no change", "work of separation": "an error in a change of 1.04 J/m², against a bar of 0.45 and 0.54 for predicting no change"}}, "known_limit": "Against measurements of liquid metals on crystals with a gap, this method's works of separation did worse than predicting no change. They are those of ideal, clean faces, and can be many times the measured ones, above all on diamond, SiC and nitrides.", "warnings": ["Nothing tests how far the two crystals would react in time, or whether this interface could be grown. Other faces, endings or oxygen contents can give very different values."], "substrate": {"formula": "GaN", "space_group": "P6_3mc", "lattice_lengths_A": [3.182, 3.182, 5.183], "face": "(10-10)", "cells_in_the_ending": 1, "outer_planes_before_relaxing": "GaN, GaN at 0.9 Å, GaN at 2.8 Å", "on_the_relaxed_bare_face": "each element's outermost atom lies at a depth of 0.0 Å for N and 0.2 Å for Ga", "hse06_gap_eV": 3.2, "r2scan_rvv10_gap_without_spin_orbit_coupling_eV": 2.32, "spin_orbit_coupling_included": true, "bare_ionisation_energy_eV": 6.54, "bare_electron_affinity_eV": 3.34}, "film": {"formula": "Zr2Si", "space_group": "I4/mcm", "lattice_lengths_A": [6.619, 6.619, 5.284], "face": "(101)", "cells_in_the_ending": 1, "outer_planes_before_relaxing": "Zr, Si at 0.4 Å, Zr at 0.8 Å, Zr at 2.1 Å", "on_the_relaxed_bare_face": "each element's outermost atom lies at a depth of 0.0 Å for Zr and 0.2 Å for Si", "note": "The lattice lengths are the unstrained crystal's, and the bare levels the strained film's.", "bare_work_function_eV": 3.34}, "fit": "3 cells of Zr₂Si(101) on 5 of GaN(10-10), with [10-1] along [2-423], in 82.5 Å² and 194 atoms; the film is strained by +1.2% and −3.1% in the plane and +0.4% along its normal", "values": {"electron_barrier_eV": 0.95, "hole_barrier_eV": 2.25, "work_of_separation_J_per_m2": 2.68, "shortest_distance_across_A": 2.09, "interface_dipole_eV": -0.95}, "standard_errors": {}, "definitions": {"electron_barrier_eV": "The substrate's conduction edge less the Fermi level.", "hole_barrier_eV": "The Fermi level less the substrate's valence edge.", "work_of_separation_J_per_m2": "The energy to part the interface into two relaxed slabs, with the film still strained.", "shortest_distance_across_A": "The shortest distance between an atom of the substrate and one of the film.", "interface_dipole_eV": "How far joining raises the film's levels against the substrate's, from where a common vacuum level puts them."}, "search": ["the learned potential PET-MAD, with D3's dispersion, relaxed 32 placings, and has a work of separation of 2.88 J/m² for this one", "GaN ends, before relaxing and in one cell of its face, in GaN, GaN at 0.9 Å, GaN at 2.8 Å", "Zr₂Si ends, before relaxing and in one cell of its face, in Zr, Si at 0.4 Å, Zr at 0.8 Å, Zr at 2.1 Å"], "other_endings": [], "bonding": "shortest distance across 2.09 Å (Zr–N, the film's atom first); contacts within 1.17 times their covalent radii and 0.7 Å of both atoms' shortest: Zr–N 7.3 per nm² at 2.09–2.85 Å, Si–Ga 2.4 per nm² at 2.49–2.50 Å, Zr–Ga 6.1 per nm² at 2.74–3.10 Å", "structure": {"cell_A": [[-6.365, 5.183, 0.0], [-3.182, -10.366, 0.0], [0.0, 0.0, 43.2]], "symbols": "Ga N Ga N Ga N Ga N Ga N Ga N Ga N Ga N Ga N Ga N Ga N Ga N Ga N Ga N Ga N Ga N Ga N Ga N Ga N Ga N Ga N Ga N Ga N Ga N Ga N Ga N Ga N Ga N Ga N Ga N Ga N Ga N Ga N Ga N Ga N Ga N Ga N Ga N Ga N Ga N Ga N Ga N Ga N Ga N Ga N Ga N Ga N Ga N Ga N Ga N Ga N Ga N Ga N Ga N Ga N Ga N Ga N Ga N Ga N Ga N Ga N Ga N Ga N Ga N Ga N Ga N Ga N Ga N Ga N Ga N Zr Si Zr Zr Si Zr Zr Si Zr Zr Si Zr Zr Si Zr Zr Si Zr Zr Si Zr Zr Si Zr Zr Si Zr Zr Si Zr Zr Si Zr Zr Si Zr Zr Si Zr Zr Si Zr Zr Si Zr Zr Si Zr Zr Si Zr Zr Si Zr", "substrate_atoms": 140, "positions_from_the_learned_potential_A": [[-3.18, -0.17, 6.77], [-3.18, -1.96, 6.5], [-4.77, -2.58, 7.31], [-4.77, -4.52, 7.38], [-4.77, -0.02, 9.28], [-4.77, -1.96, 9.23], [-6.36, -2.58, 10.14], [-6.37, -4.54, 10.15], [-3.18, -0.0, 11.99], [-3.18, -1.95, 11.99], [-4.77, -2.59, 12.9], [-4.77, -4.54, 12.9], [-4.77, -0.0, 14.74], [-4.77, -1.95, 14.74], [-6.36, -2.59, 15.66], [-6.36, -4.54, 15.66], [-3.18, -0.0, 17.5], [-3.18, -1.95, 17.5], [-4.77, -2.59, 18.42], [-4.77, -4.54, 18.42], [-4.78, -0.0, 20.23], [-4.78, -1.95, 20.24], [-6.37, -2.61, 21.13], [-6.36, -4.55, 21.14], [-3.26, 0.05, 23.05], [-3.2, -1.91, 22.95], [-4.75, -2.55, 23.93], [-4.8, -4.62, 23.97], [-6.37, -5.35, 6.77], [-6.36, -7.14, 6.5], [-4.77, 2.61, 7.31], [-4.77, 0.66, 7.38], [-7.96, -5.2, 9.28], [-4.77, 3.22, 9.23], [-6.36, 2.61, 10.14], [-6.37, 0.65, 10.15], [-6.36, -5.18, 11.99], [-6.36, -7.14, 11.99], [-4.77, 2.59, 12.9], [-4.77, 0.64, 12.9], [-7.96, -5.18, 14.74], [-4.77, 3.23, 14.74], [-6.36, 2.59, 15.66], [-6.36, 0.64, 15.66], [-6.36, -5.18, 17.5], [-6.36, -7.14, 17.5], [-4.77, 2.59, 18.42], [-4.77, 0.64, 18.42], [-7.96, -5.18, 20.23], [-4.78, 3.24, 20.24], [-6.34, 2.61, 21.17], [-6.35, 0.65, 21.17], [-6.4, -5.24, 22.92], [-6.43, -7.17, 22.95], [-4.75, 2.55, 24.08], [-4.87, 0.52, 24.15], [-6.37, 5.01, 6.77], [-6.36, 3.22, 6.5], [-1.59, -2.58, 7.31], [-1.59, -4.52, 7.38], [-1.59, -0.02, 9.28], [-1.59, -1.96, 9.23], [-3.18, -2.58, 10.14], [-3.18, -4.54, 10.15], [-6.36, 5.18, 11.99], [-6.36, 3.23, 11.99], [-1.59, -2.59, 12.9], [-1.59, -4.54, 12.9], [-1.59, -0.0, 14.74], [-1.59, -1.95, 14.74], [-3.18, -2.59, 15.66], [-3.18, -4.54, 15.66], [-6.36, 5.18, 17.5], [-6.36, 3.23, 17.5], [-1.59, -2.59, 18.42], [-1.59, -4.54, 18.42], [-1.59, 0.01, 20.27], [-1.57, -1.94, 20.26], [-3.19, -2.58, 21.11], [-3.19, -4.53, 21.17], [-9.47, -5.13, 23.06], [-6.3, 3.28, 23.03], [-1.61, -2.46, 23.81], [-1.56, -4.44, 23.85], [-3.18, -5.35, 6.77], [-3.18, -7.14, 6.5], [-4.77, -7.76, 7.31], [-1.59, 0.66, 7.38], [-4.77, -5.2, 9.28], [-4.77, -7.14, 9.23], [-6.36, -7.76, 10.14], [-3.18, 0.65, 10.15], [-3.18, -5.18, 11.99], [-3.18, -7.14, 11.99], [-4.77, -7.77, 12.9], [-1.59, 0.64, 12.9], [-4.77, -5.18, 14.74], [-4.77, -7.14, 14.74], [-3.18, 2.59, 15.66], [-3.18, 0.64, 15.66], [-3.18, -5.18, 17.5], [-3.18, -7.14, 17.5], [-4.77, -7.77, 18.42], [-1.59, 0.64, 18.42], [-4.77, -5.19, 20.23], [-4.77, -7.14, 20.27], [-3.2, 2.56, 21.13], [-3.21, 0.63, 21.19], [-3.17, -5.11, 23.01], [-3.16, -7.07, 23.04], [-4.81, -7.64, 23.85], [-1.59, 0.75, 23.81], [-6.37, -0.17, 6.77], [-6.36, -1.96, 6.5], [-7.95, -2.58, 7.31], [-7.96, -4.52, 7.38], [-7.96, -0.02, 9.28], [-7.96, -1.96, 9.23], [-3.18, -7.76, 10.14], [-3.18, -9.72, 10.15], [-6.36, -0.0, 11.99], [-6.36, -1.95, 11.99], [-7.96, -2.59, 12.9], [-7.96, -4.54, 12.9], [-7.96, -0.0, 14.74], [-7.96, -1.95, 14.74], [-3.18, -7.77, 15.66], [-3.18, -9.73, 15.66], [-6.36, -0.0, 17.5], [-6.36, -1.95, 17.5], [-7.96, -2.59, 18.42], [-7.96, -4.54, 18.42], [-1.59, -5.17, 20.25], [-7.96, -1.94, 20.25], [-3.17, -7.77, 21.16], [-3.15, -9.71, 21.21], [-6.34, -0.04, 22.96], [-6.37, -1.98, 22.94], [-7.94, -2.57, 23.93], [-7.86, -4.55, 24.07], [-7.58, -4.44, 36.7], [-6.37, -6.88, 36.47], [-3.72, -7.57, 35.99], [-0.64, 0.12, 34.79], [-7.56, -5.86, 34.37], [-3.09, 2.08, 33.99], [-3.71, -7.59, 32.69], [-8.8, -4.83, 32.3], [-1.93, -0.42, 31.92], [-3.13, 2.13, 30.63], [-3.68, -9.0, 30.26], [-5.58, 4.12, 29.84], [-1.96, -0.41, 28.61], [-4.9, -7.98, 28.2], [-8.67, -3.6, 27.86], [-5.6, 4.15, 26.43], [-6.22, -7.05, 26.16], [-1.71, 0.85, 25.88], [-3.34, 0.74, 36.7], [-2.13, -1.7, 36.47], [-5.84, 2.8, 35.99], [-5.94, 0.12, 34.79], [-3.31, -0.68, 34.37], [-2.03, -3.1, 33.99], [-5.84, 2.78, 32.69], [-4.56, 0.35, 32.3], [-7.23, -0.42, 31.92], [-2.08, -3.06, 30.61], [-5.8, 1.35, 30.24], [-4.53, -1.07, 29.84], [-7.3, -0.39, 28.56], [-7.04, 2.36, 28.16], [-4.4, 1.59, 27.83], [-4.58, -0.97, 26.3], [-1.96, -1.87, 26.24], [-6.93, 0.97, 25.71], [-2.28, -4.44, 36.7], [-7.43, -1.7, 36.47], [-4.78, -2.38, 35.99], [-4.88, -5.07, 34.79], [-2.25, -5.86, 34.37], [-7.33, -3.1, 33.99], [-4.78, -2.41, 32.69], [-3.5, -4.83, 32.3], [-6.17, -5.61, 31.92], [-7.37, -3.05, 30.61], [-4.75, -3.83, 30.23], [-3.46, -6.24, 29.85], [-6.2, -5.57, 28.5], [-5.97, -2.8, 28.1], [-3.36, -3.63, 27.82], [-3.58, -6.28, 26.36], [-7.27, -1.75, 26.23], [-6.12, -4.24, 25.63]], "relaxed_positions_A": [[-3.18, -0.17, 6.77], [-3.18, -1.96, 6.5], [-4.77, -2.58, 7.31], [-4.77, -4.52, 7.38], [-4.77, -0.02, 9.28], [-4.77, -1.96, 9.23], [-6.36, -2.58, 10.14], [-6.37, -4.54, 10.15], [-3.18, -0.0, 11.99], [-3.18, -1.95, 11.99], [-4.77, -2.59, 12.9], [-4.77, -4.54, 12.9], [-4.77, -0.0, 14.74], [-4.77, -1.95, 14.74], [-6.36, -2.59, 15.66], [-6.36, -4.54, 15.66], [-3.18, -0.0, 17.5], [-3.18, -1.95, 17.5], [-4.77, -2.59, 18.42], [-4.77, -4.54, 18.42], [-4.77, -0.01, 20.24], [-4.78, -1.95, 20.23], [-6.37, -2.61, 21.15], [-6.37, -4.55, 21.14], [-3.26, 0.05, 23.07], [-3.2, -1.91, 22.95], [-4.73, -2.51, 23.99], [-4.8, -4.6, 23.94], [-6.37, -5.35, 6.77], [-6.36, -7.14, 6.5], [-4.77, 2.61, 7.31], [-4.77, 0.66, 7.38], [-7.96, -5.2, 9.28], [-4.77, 3.22, 9.23], [-6.36, 2.61, 10.14], [-6.37, 0.65, 10.15], [-6.36, -5.18, 11.99], [-6.36, -7.14, 11.99], [-4.77, 2.59, 12.9], [-4.77, 0.64, 12.9], [-7.96, -5.18, 14.74], [-4.77, 3.23, 14.74], [-6.36, 2.59, 15.66], [-6.36, 0.64, 15.66], [-6.36, -5.18, 17.5], [-6.36, -7.14, 17.5], [-4.77, 2.59, 18.42], [-4.77, 0.64, 18.42], [-7.97, -5.19, 20.24], [-4.78, 3.24, 20.23], [-6.35, 2.61, 21.17], [-6.36, 0.65, 21.15], [-6.4, -5.23, 22.93], [-6.43, -7.16, 22.96], [-4.77, 2.59, 24.11], [-4.89, 0.55, 24.11], [-6.37, 5.01, 6.77], [-6.36, 3.22, 6.5], [-1.59, -2.58, 7.31], [-1.59, -4.52, 7.38], [-1.59, -0.02, 9.28], [-1.59, -1.96, 9.23], [-3.18, -2.58, 10.14], [-3.18, -4.54, 10.15], [-6.36, 5.18, 11.99], [-6.36, 3.23, 11.99], [-1.59, -2.59, 12.9], [-1.59, -4.54, 12.9], [-1.59, -0.0, 14.74], [-1.59, -1.95, 14.74], [-3.18, -2.59, 15.66], [-3.18, -4.54, 15.66], [-6.36, 5.18, 17.5], [-6.36, 3.23, 17.5], [-1.59, -2.59, 18.42], [-1.59, -4.54, 18.42], [-1.59, 0.01, 20.28], [-1.58, -1.94, 20.25], [-3.19, -2.58, 21.13], [-3.19, -4.53, 21.17], [-9.48, -5.14, 23.07], [-6.33, 3.29, 22.99], [-1.61, -2.47, 23.84], [-1.55, -4.46, 23.86], [-3.18, -5.35, 6.77], [-3.18, -7.14, 6.5], [-4.77, -7.76, 7.31], [-1.59, 0.66, 7.38], [-4.77, -5.2, 9.28], [-4.77, -7.14, 9.23], [-6.36, -7.76, 10.14], [-3.18, 0.65, 10.15], [-3.18, -5.18, 11.99], [-3.18, -7.14, 11.99], [-4.77, -7.77, 12.9], [-1.59, 0.64, 12.9], [-4.77, -5.18, 14.74], [-4.77, -7.14, 14.74], [-3.18, 2.59, 15.66], [-3.18, 0.64, 15.66], [-3.18, -5.18, 17.5], [-3.18, -7.14, 17.5], [-4.77, -7.77, 18.42], [-1.59, 0.64, 18.42], [-4.77, -5.19, 20.25], [-4.77, -7.14, 20.26], [-3.2, 2.57, 21.15], [-3.21, 0.63, 21.19], [-3.17, -5.11, 23.03], [-3.16, -7.07, 23.04], [-4.81, -7.64, 23.9], [-1.59, 0.75, 23.82], [-6.37, -0.17, 6.77], [-6.36, -1.96, 6.5], [-7.95, -2.58, 7.31], [-7.96, -4.52, 7.38], [-7.96, -0.02, 9.28], [-7.96, -1.96, 9.23], [-3.18, -7.76, 10.14], [-3.18, -9.72, 10.15], [-6.36, -0.0, 11.99], [-6.36, -1.95, 11.99], [-7.96, -2.59, 12.9], [-7.96, -4.54, 12.9], [-7.96, -0.0, 14.74], [-7.96, -1.95, 14.74], [-3.18, -7.77, 15.66], [-3.18, -9.73, 15.66], [-6.36, -0.0, 17.5], [-6.36, -1.95, 17.5], [-7.96, -2.59, 18.42], [-7.96, -4.54, 18.42], [-1.59, -5.17, 20.25], [-7.96, -1.94, 20.25], [-3.17, -7.76, 21.18], [-3.16, -9.71, 21.2], [-6.35, -0.05, 22.95], [-6.37, -1.99, 22.95], [-7.95, -2.57, 23.98], [-7.86, -4.56, 24.06], [-7.56, -4.49, 36.72], [-6.35, -6.93, 36.5], [-3.7, -7.61, 36.01], [-0.62, 0.07, 34.81], [-7.54, -5.91, 34.39], [-3.07, 2.03, 34.02], [-3.69, -7.64, 32.71], [-8.78, -4.88, 32.33], [-1.91, -0.47, 31.94], [-3.13, 2.11, 30.63], [-3.67, -9.03, 30.28], [-5.56, 4.09, 29.87], [-1.95, -0.43, 28.61], [-4.91, -7.98, 28.21], [-8.69, -3.62, 27.85], [-5.59, 4.13, 26.43], [-6.2, -7.11, 26.2], [-1.73, 0.79, 25.9], [-3.32, 0.69, 36.72], [-2.11, -1.75, 36.5], [-5.82, 2.75, 36.01], [-5.92, 0.07, 34.81], [-3.29, -0.72, 34.39], [-2.01, -3.15, 34.02], [-5.82, 2.73, 32.71], [-4.54, 0.3, 32.33], [-7.21, -0.47, 31.94], [-2.06, -3.1, 30.61], [-5.79, 1.32, 30.28], [-4.51, -1.1, 29.86], [-7.27, -0.39, 28.58], [-7.03, 2.34, 28.17], [-4.4, 1.56, 27.88], [-4.57, -1.07, 26.44], [-1.94, -1.93, 26.24], [-6.77, 0.97, 25.67], [-2.26, -4.49, 36.72], [-7.41, -1.75, 36.5], [-4.76, -2.43, 36.01], [-4.86, -5.11, 34.81], [-2.23, -5.91, 34.39], [-7.31, -3.15, 34.02], [-4.76, -2.46, 32.71], [-3.48, -4.88, 32.33], [-6.15, -5.65, 31.94], [-7.36, -3.09, 30.62], [-4.74, -3.86, 30.26], [-3.44, -6.27, 29.86], [-6.2, -5.58, 28.52], [-5.99, -2.83, 28.15], [-3.37, -3.67, 27.84], [-3.54, -6.3, 26.4], [-7.25, -1.74, 26.23], [-6.1, -4.24, 25.63]], "largest_force_eV_per_A": 0.041}, "run_times": ["structure search with the learned potential PET-MAD and D3 (194 atoms): 446 s on 16 vCPUs (AMD EPYC).", "r²SCAN+rVV10 potentials and edges of a bulk crystal in our DFT code (4 atoms): 6 s on 16 vCPUs (Intel Xeon).", "HSE06 band edges of a bulk crystal in our DFT code (4 atoms): 9 s on 16 vCPUs (Intel Xeon).", "r²SCAN+rVV10 relaxation of a slab in our DFT code, 3 runs (54 to 194 atoms): 67 to 496 s each on 16 vCPUs (AMD EPYC).", "r²SCAN+rVV10 single point of a slab in our DFT code (194 atoms): 300 s on 60 vCPUs (Intel Xeon).", "r²SCAN+rVV10 single point of a slab in our DFT code, 2 runs (54 to 140 atoms): 57 to 195 s each on 16 vCPUs (AMD EPYC)."]}